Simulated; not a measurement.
{"formula": "YAgP2Se6", "space_group": "P-31c", "property": "orbital make-up of the electronic states", "method": {"name": "r²SCAN+rVV10, with Löwdin's projections of the states", "program": "our DFT code", "known_error": "In our tests on 61 crystals, our DFT code and VASP agreed within 0.05 eV on a centre and 1 point on a share nine times in ten, but another choice of orbitals often changes a share by 10 to 60% of itself, and typically moves a centre by 0.1 eV, or by 0.3 for an early metal's d and 0.7 for a metal's p."}, "notes": ["Our DFT code projects the states on free atoms' orbitals, made orthogonal by Löwdin's method, and our own script averages over energy, so counts and shares are approximate.", "A shell's centre is the mean energy of the middle 80% of its filled states, over all its element's atoms, and its marks are the means around their 10% and 90% points. Its count includes its share of the bonds, so a formally empty shell has one too.", "Energies are from the valence-band top, and states are counted down to −12 eV, or −17 for Y 4d, P 3p and Se 4p. A shell may have gaps between its marks, so its centre is a mean and needn't be a level. Weight in a distant band can pull a mark far out, and the centre too.", "The shares of the highest filled and the lowest empty state are means over any states that are degenerate with them. Those within 0.3 eV can differ, since a flatter band nearby can outweigh that state.", "The rest of the states lies in shells that aren't named, such as most elements' outer s, or in no orbital, as between the atoms. Most metals' empty p shells aren't projected on, so their neighbours' counts and shares take in part of that weight.", "The d shell of Y is wide enough to take in part of the neighbours' states, so its weight in the filled states can be too high.", "These states are calculated without spin–orbit coupling, which would split Se 4p.", "The remaining notes are on the crystal's structure and ground state.", "r²SCAN+rVV10 puts Cu's and Ag's filled d levels too high, so such a compound's gap is typically 0.6 to 1.1 eV too narrow, and can close."], "structure": {"cell": {"a": 6.601, "c": 13.504}, "sites": [["Ag", "2c", "1/3", "2/3", 0.25], ["Y", "2a", 0, 0, 0.25], ["P", "4f", "1/3", "2/3", 0.6663], ["Se", "12i", 0.0195, 0.3477, 0.6173]], "relaxed_in": "r²SCAN+rVV10", "starting_structure": "a guess, made by putting other elements into another crystal's structure, and relaxing or resizing it with learned potentials"}, "values": {"filled_shells": {"Ag 4d": {"electrons_per_atom": 9.9, "centre_eV": -3.02, "lower_mark_eV": -3.6, "upper_mark_eV": -1.4}, "Y 4d": {"electrons_per_atom": 1.8, "centre_eV": null, "lower_mark_eV": null, "upper_mark_eV": -0.9}, "P 3p": {"electrons_per_atom": 3.0, "centre_eV": null, "lower_mark_eV": null, "upper_mark_eV": -2.9}, "Se 4p": {"electrons_per_atom": 4.5, "centre_eV": -2.52, "lower_mark_eV": -5.7, "upper_mark_eV": -0.6}}, "shares_within_0.3_eV_of_the_valence_band_top_percent": {"Se 4p": 74, "Ag 4d": 18, "Y 4d": 2, "P 3p": 2, "the rest": 3}, "shares_within_0.3_eV_of_the_conduction_band_bottom_percent": {"Y 4d": 39, "Se 4p": 29, "P 3p": 12, "Ag 4d": 2, "the rest": 18}, "shares_of_the_highest_filled_state_percent": {"Se 4p": 77, "Ag 4d": 17, "Y 4d": 2, "P 3p": 1, "the rest": 3}, "shares_of_the_lowest_empty_state_percent": {"Y 4d": 38, "Se 4p": 29, "P 3p": 12, "Ag 4d": 3, "the rest": 18}}, "ground_state": {"method": "r²SCAN+rVV10", "program": "our DFT code", "energy_above_hull_meV_per_atom": 0, "magnetic_order": "none"}, "notes_on_the_results": {"notes": ["Part of Y 4d lies far down, among the s bands, which pull its lower mark down to −11.5 eV, and can pull its centre too, which comes out at −3.23 eV, so neither is given as a value.", "Part of P 3p lies far down, among the s bands, which pull its lower mark down to −13.1 eV, and can pull its centre too, which comes out at −6.63 eV, so neither is given as a value."]}, "run_times": {"this_property": ["Our DFT code, r²SCAN+rVV10 single point with density of states (20 atoms, 75 k-points, 400-point k-mesh for the density of states): 35 s on 16 vCPUs (AMD EPYC)."]}}